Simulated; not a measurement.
{"property": "the energy of A steps against B steps, from triangular islands", "crystal": "fcc Rh", "terrace": "(111)", "island_atoms": 6, "series": ["Triangular islands of Rh on Rh(111), by the island's size", "Triangular islands of 6 atoms on their own metals' close-packed faces, by the metal"], "method": "Plane-wave PAW DFT in VASP 6.6.1, in r²SCAN+rVV10, PBEsol and RPBE, with the dataset Rh (made for PBE), a cutoff of 400 eV and 0.3 eV of first-order Methfessel–Paxton smearing, from which the energies are extrapolated to none. In rVV10, b is 11.95. PBEsol relaxed the atoms, keeping their symmetry, until no force passed 0.015 eV/Å, with rough real-space projectors and 4 k-points in the whole zone. Each method's energy is a single point on that structure, stretched to the method's own bulk lattice, on 9 k-points in PBEsol and as dense a mesh in the others. The runs have no spin. There is no spin–orbit, zero-point or thermal term. No reconstruction was tried, though some real faces and edges have one. Each island lies on a 6×6 slab of 4 layers, whose lower half is held (150 atoms in all). The single points have a dipole correction.", "definitions": "Two equilateral islands of 6 Rh atoms, one layer high and on the crystal's own sites, point opposite ways. One has only A steps, with square microfacets, and the other only B steps, with triangular ones. A positive difference favours B steps. It includes the corners' difference and the islands' interaction with their periodic images, so it only approaches that of long steps. The outline is taken as that of a triangle with the island's area, 10.4 atomic lengths, where an atomic length is the distance between the terrace's nearest neighbours.", "known_errors": "It hasn't been checked against measurements. The slab's thickness and the cell's width weren't varied, so their errors are unknown.", "A_island's_energy_minus_the_B_island's_meV": {"r²SCAN+rVV10": 312, "PBEsol": 257, "RPBE": 278}, "that_for_each_atomic_length_of_outline_meV": {"r²SCAN+rVV10": 30.0, "PBEsol": 24.7, "RPBE": 26.8}, "agreement": "The methods agree on its sign, and their range is 20% of their mean.", "change_in_PBEsol's_difference_on_the_relaxation's_coarser_k_mesh_and_projectors": "+3 meV (1%)", "in_PBEsol": {"atomic_length_ang": 2.669, "A island": {"fall_by_relaxation_eV": 0.4, "mean_bond_within_the_island_ang": 2.58, "mean_height_above_the_clean_terrace_ang": 2.06, "work_function_eV": 4.91, "island's_atoms_ang": ["Rh 1.23 0.71 14.01", "Rh -0.03 -1.53 13.99", "Rh -1.33 -3.73 14.01", "Rh -1.33 0.74 13.99", "Rh -2.64 -1.53 13.99", "Rh -3.90 0.71 14.01"]}, "B island": {"fall_by_relaxation_eV": 0.53, "mean_bond_within_the_island_ang": 2.563, "mean_height_above_the_clean_terrace_ang": 2.07, "work_function_eV": 4.9, "island's_atoms_ang": ["Rh 1.47 0.85 14.01", "Rh 2.69 3.07 14.01", "Rh 4.00 5.23 14.01", "Rh 4.00 0.80 14.01", "Rh 5.32 3.07 14.01", "Rh 6.53 0.85 14.01"]}}, "bulk_lattices_ang": {"r²SCAN+rVV10": {"a": 3.795}, "PBEsol": {"a": 3.774}, "RPBE": {"a": 3.848}}, "doubts": ["This metal is nearly magnetic, and spin wasn't tried, so r²SCAN+rVV10's values may not be of its lowest state."], "run_times": ["r²SCAN+rVV10 fit of a bulk lattice, in VASP (1 atoms): 94 s on 16 vCPUs (AMD EPYC).", "PBEsol fit of a bulk lattice, in VASP (1 atoms): 28 s on 16 vCPUs (Intel Xeon).", "RPBE fit of a bulk lattice, in VASP (1 atoms): 28 s on 16 vCPUs (AMD EPYC).", "PBEsol relaxation of a slab, in VASP (4 atoms): 22 s on 16 vCPUs (Intel Xeon).", "PBEsol relaxation of a slab, in VASP, 2 runs (150 atoms): 1,526 to 2,910 s each on 32 vCPUs (AMD EPYC, Intel Xeon).", "r²SCAN+rVV10 single point of a slab, in VASP, 2 runs (150 atoms): 5,375 to 8,856 s each on 32 vCPUs (AMD EPYC).", "PBEsol single point of a slab, in VASP, 2 runs (150 atoms): 3,324 to 4,669 s each on 32 vCPUs (AMD EPYC, Intel Xeon).", "RPBE single point of a slab, in VASP, 2 runs (150 atoms): 3,496 to 7,989 s each on 32 vCPUs (AMD EPYC)."]}